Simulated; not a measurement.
{"series": "Ordered monolayers: R–SO₃H → RSO₃* + ½ H₂; bare RuAl(110); 3.99 molecules per nm²", "what_changes": "the tail", "about": "These values are gathered from the members' own records, and the series may have further members that aren't given here. A pair of members is compared in the methods that have both. The methods disagree on it if two put it in opposite orders, each by more than any stated margin, and it's otherwise too close to tell if one is within that margin. Signs are counted likewise. A percentage is null where the mean size is within the margin. Agreement between methods doesn't show that they're right.", "quantities": [{"quantity": "the energy of the equation, per molecule, in eV", "methods_and_checks": ["Plane-wave PAW DFT in VASP 6.6.1, at 0 K with no vibrations. rev-vdW-DF2 relaxed the structures, and r²SCAN+rVV10, optB88-vdW and BEEF-vdW are single points on those. These calculations missed our marks against measured monolayers, as their changes of work function are off by 69 to 87%, mostly too negative, and their energies are unchecked. A second, harder search of 55 random layers found a packing over 0.1 eV lower for 3 of them, by up to 0.3 eV (16%). It moved their changes of work function, which depend strongly on the packing, by about 0.14 eV (12%) on average, and by up to 1.6 eV."], "members": [{"member": "R = butyl", "rev-vdW-DF2": -1.88, "r²SCAN+rVV10": -1.99, "optB88-vdW": -2.12, "BEEF-vdW": -1.58}, {"member": "R = phenyl", "rev-vdW-DF2": -2.0, "r²SCAN+rVV10": -2.14, "optB88-vdW": -2.22, "BEEF-vdW": -1.59}, {"member": "R = octyl", "rev-vdW-DF2": -2.22, "r²SCAN+rVV10": -2.31, "optB88-vdW": -2.59, "BEEF-vdW": -1.88}, {"member": "R = dodecyl", "rev-vdW-DF2": -2.56, "r²SCAN+rVV10": -2.68, "optB88-vdW": -3.08, "BEEF-vdW": -2.0}, {"member": "R = octadecyl", "rev-vdW-DF2": -3.08, "r²SCAN+rVV10": -3.22, "optB88-vdW": -3.82, "BEEF-vdW": -2.3}], "agreement": {"margin": 0.1, "all methods": {"on_each_member's_sign": {"agree": 5, "disagree": 0}, "on_each_pair's_order": {"agree": 9, "disagree": 0, "too_close_to_tell": 1}}, "r²SCAN+rVV10 against rev-vdW-DF2": {"on_each_member's_sign": {"agree": 5, "disagree": 0}, "on_each_pair's_order": {"agree": 10, "disagree": 0}, "mean_difference": -0.12, "mean_absolute_difference_as_percent_of_the_mean_size": 5.1, "mean_absolute_difference_in_changes_between_members_as_percent_of_their_mean_size": 4.4}, "optB88-vdW against rev-vdW-DF2": {"on_each_member's_sign": {"agree": 5, "disagree": 0}, "on_each_pair's_order": {"agree": 9, "disagree": 0, "too_close_to_tell": 1}, "mean_difference": -0.418, "mean_absolute_difference_as_percent_of_the_mean_size": 17.8, "mean_absolute_difference_in_changes_between_members_as_percent_of_their_mean_size": 44.6}, "BEEF-vdW against rev-vdW-DF2": {"on_each_member's_sign": {"agree": 5, "disagree": 0}, "on_each_pair's_order": {"agree": 9, "disagree": 0, "too_close_to_tell": 1}, "mean_difference": 0.478, "mean_absolute_difference_as_percent_of_the_mean_size": 20.4, "mean_absolute_difference_in_changes_between_members_as_percent_of_their_mean_size": 39.9}}}, {"quantity": "the change of work function, in eV", "methods_and_checks": ["Plane-wave PAW DFT in VASP 6.6.1, at 0 K with no vibrations. rev-vdW-DF2 relaxed the structures, and r²SCAN+rVV10, optB88-vdW and BEEF-vdW are single points on those. These calculations missed our marks against measured monolayers, as their changes of work function are off by 69 to 87%, mostly too negative, and their energies are unchecked. A second, harder search of 55 random layers found a packing over 0.1 eV lower for 3 of them, by up to 0.3 eV (16%). It moved their changes of work function, which depend strongly on the packing, by about 0.14 eV (12%) on average, and by up to 1.6 eV."], "members": [{"member": "R = butyl", "rev-vdW-DF2": -0.66, "r²SCAN+rVV10": -0.58, "optB88-vdW": -0.61, "BEEF-vdW": -0.48}, {"member": "R = phenyl", "rev-vdW-DF2": -2.46, "r²SCAN+rVV10": -2.52, "optB88-vdW": -2.44, "BEEF-vdW": -2.32}, {"member": "R = octyl", "rev-vdW-DF2": -0.67, "r²SCAN+rVV10": -0.59, "optB88-vdW": -0.6, "BEEF-vdW": -0.49}, {"member": "R = dodecyl", "rev-vdW-DF2": 0.11, "r²SCAN+rVV10": 0.2, "optB88-vdW": 0.17, "BEEF-vdW": 0.28}, {"member": "R = octadecyl", "rev-vdW-DF2": 0.18, "r²SCAN+rVV10": 0.27, "optB88-vdW": 0.24, "BEEF-vdW": 0.35}], "agreement": {"margin": 0.3, "all methods": {"on_each_member's_sign": {"agree": 3, "disagree": 0, "too_close_to_tell": 2}, "on_each_pair's_order": {"agree": 8, "disagree": 0, "too_close_to_tell": 2}}, "r²SCAN+rVV10 against rev-vdW-DF2": {"on_each_member's_sign": {"agree": 3, "disagree": 0, "too_close_to_tell": 2}, "on_each_pair's_order": {"agree": 8, "disagree": 0, "too_close_to_tell": 2}, "mean_difference": 0.056, "mean_absolute_difference_as_percent_of_the_mean_size": 9.8, "mean_absolute_difference_in_changes_between_members_as_percent_of_their_mean_size": 5.1}, "optB88-vdW against rev-vdW-DF2": {"on_each_member's_sign": {"agree": 3, "disagree": 0, "too_close_to_tell": 2}, "on_each_pair's_order": {"agree": 8, "disagree": 0, "too_close_to_tell": 2}, "mean_difference": 0.052, "mean_absolute_difference_as_percent_of_the_mean_size": 6.4, "mean_absolute_difference_in_changes_between_members_as_percent_of_their_mean_size": 1.8}, "BEEF-vdW against rev-vdW-DF2": {"on_each_member's_sign": {"agree": 3, "disagree": 0, "too_close_to_tell": 2}, "on_each_pair's_order": {"agree": 8, "disagree": 0, "too_close_to_tell": 2}, "mean_difference": 0.168, "mean_absolute_difference_as_percent_of_the_mean_size": 20.6, "mean_absolute_difference_in_changes_between_members_as_percent_of_their_mean_size": 1.5}}}]}